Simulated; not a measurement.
{"formula": "NbBr3F6", "space_group": "P-1", "property": "effective masses", "method": {"name": "r²SCAN+rVV10 without spin–orbit coupling or phonons, as the bare bands' conductivity masses, averaged over each edge's carriers at 300 K", "program": "The DFT code and BoltzTraP2 26.3.1"}, "notes": ["A carrier's mass is the harmonic mean over directions.", "The distance to the next band is the least at one k-point, among the states within 0.1 eV of the edge.", "A density-of-states mass gives the effective density of states at 300 K, and can lie under the conductivity mass where a band isn't parabolic.", "Coordinates of k are in the reciprocal axes of the conventional cell."], "caution": "The crystal's structure or ground state is in some doubt; see the notes after the results.", "values": {"electron_mass_mₑ": 4.1, "electron_masses_by_direction_mₑ": {"at 11° from [111]": 2.4, "at 10° from [11−1]": 4.2, "at 10° from [1−10]": 17}, "electron_density_of_states_mass_mₑ": 4.3, "effective_density_of_conduction_states_at_300_K_per_cm3": 2.3e+20, "conduction_bottom_at": "zone-boundary point k = (0.5, 0, 0.5)", "distance_to_the_next_conduction_band_eV": 0.01, "hole_mass_mₑ": 5.8, "hole_masses_by_direction_mₑ": {"at 5° from a": 2.5, "at 20° from [011]": 12, "at 3° from [01−1]": 31}, "hole_density_of_states_mass_mₑ": 5.2, "effective_density_of_valence_states_at_300_K_per_cm3": 3e+20, "valence_top_at": "zone-boundary point k = (0.5, 0.5, 0.5)", "distance_to_the_next_valence_band_eV": 0.16}, "structure": {"cell": {"a": 5.392, "b": 7.736, "c": 10.036, "alpha": 82.18, "beta": 82.44, "gamma": 77.52}, "sites": [["Nb", "2i", 0.0616, 0.2295, 0.2003], ["Br", "2i", 0.3216, 0.1988, 0.7728], ["Br", "2i", 0.3478, 0.2288, 0.5391], ["Br", "2i", 0.4066, 0.631, 0.177], ["F", "2i", 0.034, -0.0006, 0.2854], ["F", "2i", 0.1226, 0.4607, 0.1182], ["F", "2i", 0.1444, 0.654, 0.6589], ["F", "2i", 0.2185, 0.7579, 0.8945], ["F", "2i", 0.2833, 0.1292, 0.0542], ["F", "2i", 0.3553, 0.2117, 0.2996]], "relaxed_in": "r²SCAN+rVV10", "starting_structure": "a guess, made by putting other elements into another crystal's structure, and relaxing or resizing it with learned potentials"}, "ground_state": {"method": "r²SCAN+rVV10", "program": "dft", "energy_above_hull_meV_per_atom": 9, "magnetic_order": "none"}, "notes_on_the_results": {"notes": ["The remaining notes are on the crystal's structure and ground state.", "In our tests on crystals of molecules, so narrow a gap in r²SCAN+rVV10 was typically 25 to 40% narrower than HSE06's."], "on_the_method": {"known_error": "We have no test on crystals of molecules or on bands as narrow as its electrons' and holes', whose masses depend strongly on the functional, and whose real carriers often hop as small polarons."}}, "run_times": {"this_property": ["r²SCAN+rVV10 single point with band energies, 5 runs (20 atoms, 24 k-points): from 9 s (bands at 44 k-points) to 32 s (bands at 320 k-points) on 16 vCPUs, summing to 94 s.", "BoltzTraP2, band interpolation and Boltzmann transport (20 atoms, 4 bands, 363 irreducible k-points): 7 s on 4 vCPUs (AMD EPYC).", "Together these used 26 vCPU-minutes."]}}